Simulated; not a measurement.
{"formula": "KCm2F8", "space_group": "C2/m", "property": "orbital make-up of the electronic states", "method": {"name": "r²SCAN, with Löwdin's projections of the states", "program": "our DFT code", "known_error": "In our tests on 61 crystals, our DFT code and VASP agreed within 0.05 eV on a centre and 1 point on a share nine times in ten, but another choice of orbitals often changes a share by 10 to 60% of itself, and typically moves a centre by 0.1 eV, or by 0.3 for an early metal's d and 0.7 for a metal's p."}, "notes": ["Our DFT code projects the states on free atoms' orbitals, made orthogonal by Löwdin's method, and our own script averages over energy, so counts and shares are approximate.", "A shell's centre is the mean energy of the middle 80% of its filled states, over all its element's atoms, and its marks are the means around their 10% and 90% points. Its count includes its share of the bonds, so a formally empty shell has one too.", "What a shell has below the lowest energy that is counted, as in the 2s bands of N, O and F, is left out, so its count can be short.", "Energies are from the Fermi level, and states are counted down to −12 eV, or −17 for K 3p. A shell may have gaps between its marks, so its centre is a mean and needn't be a level. Weight in a distant band can pull a mark far out, and the centre too.", "In reality the 5f states of Cm are much changed by spin–orbit coupling and by correlation, which are left out, so their figures are only a rough guide.", "Densities of states are of both spins, and are converged to about 5%, except beside narrow peaks and in dips. Those at the Fermi level are averaged over about 0.1 eV, so beside a steep edge they take in its tail.", "The empty d shell of K isn't projected on, though those of Ca, Sr and Ba are. So the other atoms' figures take in part of that weight, and can read up to about a fifth higher than they would beside one of those three.", "The rest of the states lies in shells that aren't named, such as most elements' outer s, or in no orbital, as between the atoms. Most metals' empty p shells aren't projected on, so their neighbours' counts and shares take in part of that weight.", "The d shell of Cm is wide enough to take in part of the neighbours' states, so its weight in the filled states and at the Fermi level can be too high.", "The remaining notes are on the crystal's structure and ground state.", "Nearly all the compounds of Cm from which the hull is built are copies of like elements' compounds, so a missing competing phase is likelier than usual.", "A partly filled 5f shell has several states in r²SCAN, and a calculation can end in one that is up to 0.1 eV per atom above the lowest, with another gap and another ranking of the magnetic orders.", "The ground state's moments on curium are the spins alone, without the orbital moments that spin–orbit coupling brings. The real moments on curium, and their order, may be quite different, or they may vanish.", "r²SCAN can choose the wrong magnetic order in a metal."], "caution": "The crystal's structure or ground state is in some doubt; see the notes after the results.", "structure": {"cell": {"a": 7.077, "b": 10.727, "c": 4.377, "beta": 99.32}, "sites": [["K", "2a", 0, 0, 0], ["Cm", "4h", 0, 0.3231, 0.5], ["F", "4g", 0, 0.2627, 0], ["F", "4i", 0.3915, 0, 0.2311], ["F", "8j", 0.1907, 0.1444, 0.5719]], "relaxed_in": "r²SCAN", "starting_structure": "a guess, made by putting other elements into another crystal's structure, with its cell estimated from like compounds, by learned potentials and a fit to DFT's volumes"}, "values": {"filled_shells": {"K 3p": {"electrons_per_atom": 6.0, "centre_eV": -10.47, "lower_mark_eV": -10.5, "upper_mark_eV": -10.4}, "Cm 6d": {"electrons_per_atom": 1.0, "centre_eV": -3.73, "lower_mark_eV": -4.3, "upper_mark_eV": -2.5}, "Cm 5f": {"electrons_per_atom": 6.8, "centre_eV": -1.13, "lower_mark_eV": -3.0, "upper_mark_eV": -0.4}, "F 2p": {"electrons_per_atom": 5.5, "centre_eV": -2.82, "lower_mark_eV": -4.1, "upper_mark_eV": -1.6}}, "states_at_the_fermi_level_per_eV_per_atom": 0.63, "mean_states_per_eV_per_atom_in_ranges_from_the_fermi_level": {"−1.5 to 0 eV": 0.79, "−0.3 to 0 eV": 0.31, "0 to 0.3 eV": 0.3, "0 to 1.5 eV": 0.06}, "shares_at_the_fermi_level_percent": {"Cm 5f": 74, "F 2p": 24, "Cm 6d": 1, "the rest": 1}, "states_at_the_fermi_level_per_eV_per_atom_of_its_element": {"Cm 6d": 0.031, "Cm 5f": 2.58, "F 2p": 0.21}}, "ground_state": {"method": "r²SCAN", "program": "our DFT code", "energy_above_hull_meV_per_atom": 0, "magnetic_order": "ferromagnetic", "kind_of_order_is_decided_in_this_method": false}, "notes_on_the_results": {"notes": ["Within 1.5 eV of the Fermi level the density of states, per eV and atom and averaged over about 0.1 eV, is highest (1.47) at −1.10 eV. It stays above half of that from −1.23 to −0.43 eV. Within 1.5 eV of the Fermi level it is lowest (0.000) at the upper end of that range.", "The remaining notes are on the crystal's structure and ground state.", "The magnetic order is undecided, since the lowest states are too close to rank with confidence.", "The ground state's Fermi level lies about 0.2 eV below a gap of about 3.8 eV, with 1 hole between them for every 11 atoms. r²SCAN puts the filled 5f levels of curium too high and the empty ones too low, which can close a gap, and then makes its magnetic order unreliable. Such salts are usually insulators, so the real crystal may well have a gap."]}, "run_times": {"this_property": ["Our DFT code, r²SCAN single point with density of states (11 atoms, 288 k-points, 1,815-point k-mesh for the density of states, spin-polarised): 3.0 min on 16 vCPUs (Intel Xeon)."]}}